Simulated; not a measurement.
{"material": "Pm-3m ErMg(110) on C2/c SrAl₄O₇(001)", "family": "metals on semiconductors and insulators", "design": {"substrate": "SrAl4O7", "film": "ErMg", "fit": 1}, "method": "One abrupt interface between two stoichiometric slabs in vacuum, at 0 K, with the film strained to the substrate. Indices are on the axes of each space group's standard setting. Each crystal was relaxed beforehand in r²SCAN+rVV10 in VASP. The learned potential PET-MAD ranked its faces and endings, and with D3 chose the arrangement, and but for magnetic metals and some other magnets set the film's thinning and inner displacements and each slab's far face, which DFT holds as they are. r²SCAN+rVV10 in our DFT code (PAW, 480 eV, dipole correction) relaxed up to 6 Å on each side of the interface, and the same atoms of each slab alone, for up to three pairs of endings. The values are those of the pair with the highest work of separation less the cost of its two cuts, which is the potential's less what the bare slabs gain in DFT. Band edges are those of the unstrained bulk crystals in HSE06, plus any spin–orbit shift from r²SCAN in VASP, lined up by the atoms' potentials in each slab's middle, and followed to the interface along any field there.", "check_against_measurements": {"summary": "The barriers were compared with published measurements on 249 pairs, whatever face was measured and with a pair's two barriers related by its measured gap, and were 0.45 eV off for electrons and 0.53 for holes (root mean square), with the largest misses on wide gaps. Their differences between two substrates under one metal beat predicting none, though for electrons only narrowly without the gaps of over 5 eV, but those between two metals on one substrate didn't: they were 0.44 eV off against 0.38, though 70% of those measured at 0.2 eV or more had the right sign. The works were compared with those of 62 pairs, mostly from liquid drops on ceramics or glass and then raised by 28% (the median by which the solid metals' calculated surface energies exceed their liquids' measured surface tensions), and were 0.76 J/m² too high on average, most of all on nitrides, SiC and diamond, and their differences were worse than predicting none (1.04 against 0.54 J/m²). The dipole is unchecked. Where two metals' barriers were calculated to differ by 0.65 eV or more, the measured difference was typically a third of that, so a ranking of metals is the calculation's, and may not hold in real contacts. The 25 electron barriers that were calculated at 0.6 eV or less, with 1.5 eV or more for holes, were 0.5 eV too low on average. About a fifth of the library was added after this comparison: most of its magnets, ordered alloys and semimetals, every crystal of over 24 atoms, and those with Pr, Nd or a noble gas. Eleven electron barriers with those metals, seven of them Cr's, were then 0.77 eV off, or 0.43 without Cr on BN, which was 2.2 eV too low. Three more were stopped unfinished.", "properties": {"electron barrier": {"bar": "missed, with an error in a change of substrate of 0.63 eV, against a bar of 0.40 and 1.31 for predicting no change", "least_change_taken_as_resolved": "0.65 eV"}, "hole barrier": {"bar": "missed, with an error in a change of substrate of 0.80 eV, against a bar of 0.40 and 1.71 for predicting no change", "least_change_taken_as_resolved": "0.8 eV"}}, "failed": {"a barrier's change between two metals on one substrate": "an error of 0.44 eV, against a bar of 0.40 and 0.38 for predicting no change", "work of separation": "an error in a change of 1.04 J/m², against a bar of 0.45 and 0.54 for predicting no change"}}, "known_limit": "Against measurements of liquid metals on crystals with a gap, this method's works of separation did worse than predicting no change. They are those of ideal, clean faces, and can be many times the measured ones, above all on diamond, SiC and nitrides. Where our DFT code holds a lanthanide's 4f shell in the core, it uses pslibrary's PAW files with an added f projector. That projector was set by agreement with VASP, so a repeat in VASP isn't wholly independent.", "warnings": ["The 4f electrons of Er are held in the core, as for a trivalent atom, by pslibrary's PAW files with an added f projector that was set by agreement with VASP.", "Nothing tests how far the two crystals would react in time, or whether this interface could be grown. Other faces, endings or oxygen contents can give very different values."], "caution": "Some of these results are doubtful; see the notes after them.", "substrate": {"formula": "SrAl4O7", "space_group": "C2/c", "lattice_lengths_A": [13.008, 9.011, 5.534], "face": "(001)", "cells_in_the_ending": 1, "outer_planes_before_relaxing": "O₂, AlO at 0.7 Å, SrAl₂O at 1.1 Å, AlO at 1.4 Å", "on_the_relaxed_bare_face": "each element's outermost atom lies at a depth of 0.0 Å for O, 0.5 Å for Sr and 0.7 Å for Al", "hse06_gap_eV": 5.59, "r2scan_rvv10_gap_without_spin_orbit_coupling_eV": 4.42, "spin_orbit_coupling_included": true, "bare_ionisation_energy_eV": 7.73, "bare_electron_affinity_eV": 2.14}, "film": {"formula": "ErMg", "space_group": "Pm-3m", "lattice_lengths_A": [3.749, 3.749, 3.749], "face": "(110)", "cells_in_the_ending": 1, "outer_planes_before_relaxing": "ErMg, ErMg at 2.7 Å", "on_the_relaxed_bare_face": "each element's outermost atom lies at a depth of 0.0 Å for Mg and 0.3 Å for Er", "note": "The lattice lengths are the unstrained crystal's, and the bare levels the strained film's.", "bare_work_function_eV": 3.83}, "fit": "6 cells of ErMg(110) on 2 of SrAl₄O₇(001), with [1-12] along [010], in 117.2 Å² and 228 atoms; the film is strained by +0.2% and −1.9% in the plane and +0.6% along its normal", "values": {"electron_barrier_eV": 1.05, "hole_barrier_eV": 4.54, "work_of_separation_J_per_m2": 1.73, "shortest_distance_across_A": 2.12, "interface_dipole_eV": 0.64}, "standard_errors": {}, "definitions": {"electron_barrier_eV": "The substrate's conduction edge less the Fermi level.", "hole_barrier_eV": "The Fermi level less the substrate's valence edge.", "work_of_separation_J_per_m2": "The energy to part the interface into two relaxed slabs, with the film still strained.", "shortest_distance_across_A": "The shortest distance between an atom of the substrate and one of the film.", "interface_dipole_eV": "How far joining raises the film's levels against the substrate's, from where a common vacuum level puts them."}, "search": ["the learned potential PET-MAD, with D3's dispersion, relaxed 32 placings, and has a work of separation of 1.75 J/m² for this one", "SrAl₄O₇ ends, before relaxing and in one cell of its face, in O₂, AlO at 0.7 Å, SrAl₂O at 1.1 Å, AlO at 1.4 Å", "ErMg ends, before relaxing and in one cell of its face, in ErMg, ErMg at 2.7 Å", "the potential has no spin, and was given Y in place of Er"], "other_endings": [], "bonding": "shortest distance across 2.12 Å (Mg–O, the film's atom first); contacts within 1.17 times their covalent radii and 0.7 Å of both atoms' shortest: Mg–O 1.7 per nm² at 2.12–2.25 Å, Er–O 7.7 per nm² at 2.18–2.71 Å, Er–Al 0.9 per nm² at 2.91 Å, Mg–Al 1.7 per nm² at 2.91–3.01 Å, Mg–Sr 1.7 per nm² at 3.22–3.67 Å", "structure": {"cell_A": [[-5.132, 7.408, 0.0], [-10.693, -7.408, 0.0], [0.0, 0.0, 44.8]], "symbols": "O O O Al Al Sr O Al Al O O O O O O Al Al Sr O Al Al O O O O O O Al Al Sr O Al Al O O O O O O Al Al Sr O Al Al O O O O O O Al Al Sr O Al Al O O O O O O Al Al Sr O Al Al O O O O O O Al Al Sr O Al Al O O O O O O Al Al Sr O Al Al O O O O O O Al Al Sr O Al Al O O O O O O Al Al Sr O Al Al O O O O O O Al Al Sr O Al Al O O O O O O Al Al Sr O Al Al O O O O O O Al Al Sr O Al Al O O O O O O Al Al Sr O Al Al O O O Er Mg Er Mg Er Mg Er Mg Er Mg Er Mg Er Mg Er Mg Er Mg Er Mg Er Mg Er Mg Er Mg Er Mg Er Mg Er Mg Er Mg Er Mg Er Mg Er Mg Er Mg Er Mg Er Mg Er Mg Er Mg Er Mg Er Mg Er Mg Er Mg Er Mg", "substrate_atoms": 168, "positions_from_the_learned_potential_A": [[-2.4, 3.32, 7.18], [-7.38, 1.31, 7.34], [-14.14, -1.37, 7.69], [-6.32, 2.3, 8.13], [-9.92, -1.96, 8.59], [-2.76, 1.32, 7.95], [-9.19, -0.67, 7.77], [-15.4, -0.3, 7.98], [-13.26, -2.75, 8.19], [-9.17, -3.48, 8.54], [-11.65, -2.02, 8.83], [-5.15, 1.57, 9.18], [-3.09, 4.06, 9.83], [-15.26, -0.11, 9.88], [-1.77, 1.51, 10.28], [-5.79, 0.54, 10.47], [-11.57, -1.79, 10.6], [-5.3, 3.8, 10.78], [-9.77, -1.42, 10.43], [-0.94, 0.09, 10.78], [-2.27, 3.02, 10.95], [-12.53, -0.51, 11.18], [-11.68, -3.28, 11.55], [-6.19, 1.63, 11.8], [-3.35, 2.73, 12.3], [-0.57, 0.22, 12.57], [-4.97, 4.88, 12.95], [-7.27, 1.4, 13.15], [-11.4, -3.07, 13.31], [-4.1, 0.55, 13.38], [-10.55, -1.55, 13.38], [-8.84, -1.29, 13.46], [-3.78, 3.82, 13.62], [-10.63, -4.52, 13.81], [-12.94, -2.87, 14.2], [-6.41, 0.62, 14.46], [-4.38, 2.87, 14.96], [-8.54, -1.05, 15.23], [-2.94, 0.61, 15.61], [-14.92, -0.33, 15.8], [-12.64, -2.62, 15.96], [-6.68, 2.94, 16.04], [-10.92, -2.36, 16.04], [-10.08, -0.85, 16.12], [-3.52, 2.09, 16.28], [-13.73, -1.39, 16.47], [-2.3, 3.27, 16.86], [-7.43, 0.76, 17.12], [-4.61, 1.86, 17.62], [-9.74, -0.66, 17.88], [-6.23, 4.01, 18.27], [-0.62, 0.53, 18.46], [-12.66, -3.94, 18.62], [-13.27, -0.32, 18.7], [-11.81, -2.42, 18.7], [-10.1, -2.17, 18.78], [-5.04, 2.94, 18.94], [-11.89, -5.4, 19.13], [-3.51, 3.67, 19.52], [-15.6, -0.24, 19.81], [-5.61, 2.05, 20.3], [-9.79, -1.89, 20.55], [-12.12, -0.31, 21.02], [-5.54, 6.2, 21.11], [-3.18, 3.95, 21.23], [-10.74, -5.34, 21.38], [-12.19, -3.17, 21.48], [-11.26, -1.7, 21.54], [-4.71, 1.35, 21.61], [-4.34, 5.11, 21.74], [-3.4, 2.45, 22.18], [-8.54, -0.06, 22.49], [-5.82, 1.29, 22.95], [-10.7, -1.6, 23.26], [-10.18, -4.35, 23.61], [-9.51, -0.4, 23.92], [-3.17, 2.7, 23.96], [-14.59, -1.33, 23.89], [-12.82, -3.34, 24.44], [-11.03, -3.03, 24.34], [-6.25, 2.37, 24.3], [-2.53, 1.16, 24.5], [-4.7, 3.23, 24.69], [-8.34, -1.02, 25.19], [-10.31, 3.32, 7.18], [-10.16, -6.09, 7.34], [-6.23, -1.37, 7.69], [-9.1, -5.1, 8.13], [-7.14, 5.45, 8.59], [-10.67, 1.32, 7.95], [-1.28, -0.67, 7.77], [-7.49, -0.3, 7.98], [-5.35, -2.75, 8.19], [-6.39, 3.93, 8.54], [-3.74, -2.02, 8.83], [-13.06, 1.57, 9.18], [-5.88, -3.35, 9.83], [-7.35, -0.11, 9.88], [-9.68, 1.51, 10.28], [-13.71, 0.54, 10.47], [-3.66, -1.79, 10.6], [-8.08, -3.61, 10.78], [-6.99, 5.98, 10.43], [-8.85, 0.09, 10.78], [-10.19, 3.02, 10.95], [-4.62, -0.51, 11.18], [-8.9, 4.13, 11.55], [-8.97, -5.77, 11.8], [-11.26, 2.73, 12.3], [-8.48, 0.22, 12.57], [-7.75, -2.53, 12.95], [-10.05, -6.01, 13.15], [-8.62, 4.34, 13.31], [-12.01, 0.55, 13.38], [-2.64, -1.55, 13.38], [-6.05, 6.11, 13.46], [-6.56, -3.59, 13.62], [-7.85, 2.88, 13.81], [-5.03, -2.87, 14.2], [-14.32, 0.62, 14.46], [-7.16, -4.53, 14.96], [-5.76, 6.36, 15.23], [-10.85, 0.61, 15.61], [-7.0, -0.33, 15.8], [-4.73, -2.62, 15.96], [-9.46, -4.47, 16.04], [-8.14, 5.04, 16.04], [-2.17, -0.85, 16.12], [-11.43, 2.09, 16.28], [-5.82, -1.39, 16.47], [-10.21, 3.27, 16.86], [-10.21, -6.65, 17.12], [-12.52, 1.86, 17.62], [-1.83, -0.66, 17.88], [-9.01, -3.4, 18.27], [-8.53, 0.53, 18.46], [-9.88, 3.46, 18.62], [-5.36, -0.32, 18.7], [-3.9, -2.42, 18.7], [-7.31, 5.24, 18.78], [-7.82, -4.46, 18.94], [-9.11, 2.01, 19.13], [-6.29, -3.74, 19.52], [-7.65, -0.23, 19.79], [-8.41, -5.4, 20.31], [-7.08, 5.49, 20.57], [-4.29, -0.25, 21.08], [-8.27, -1.17, 21.12], [-6.05, -3.54, 21.26], [-7.91, 2.15, 21.37], [-9.48, 4.2, 21.43], [-3.47, -1.72, 21.5], [-12.72, 1.18, 21.63], [-7.12, -2.3, 21.78], [-11.46, 2.34, 22.17], [-0.84, -0.18, 22.48], [-13.8, 0.89, 23.0], [-3.26, -1.46, 23.3], [-7.52, 3.35, 23.59], [-1.94, -0.36, 23.82], [-11.11, 2.48, 23.9], [-6.15, -0.99, 23.56], [-5.29, -3.36, 24.19], [-8.68, 4.43, 24.35], [-9.08, -5.46, 24.37], [-10.45, 0.98, 24.53], [-7.47, -4.79, 24.89], [-6.14, 6.44, 25.21], [-1.82, 0.83, 37.45], [-4.43, 2.68, 37.62], [-4.47, 0.83, 34.91], [-12.49, -4.73, 34.82], [-1.83, 0.83, 32.16], [-4.43, 2.68, 32.16], [-4.47, 0.84, 29.49], [-12.44, -4.76, 29.44], [-1.76, 0.79, 26.62], [-4.72, 2.25, 26.72], [-7.17, -2.87, 37.45], [-9.77, -1.02, 37.62], [-9.81, -2.87, 34.91], [-7.14, -1.02, 34.82], [-7.18, -2.88, 32.16], [-9.78, -1.02, 32.16], [-9.82, -2.86, 29.59], [-7.13, -1.13, 29.33], [-7.22, -2.98, 26.33], [-9.94, -1.59, 26.79], [-12.44, -2.87, 37.45], [-15.05, -1.02, 37.62], [-4.39, 4.54, 34.91], [-12.42, -1.02, 34.82], [-12.45, -2.88, 32.16], [-15.05, -1.02, 32.16], [-4.39, 4.53, 29.41], [-12.41, -0.96, 29.34], [-12.75, -2.96, 26.77], [-14.75, -0.52, 27.01], [-7.1, 0.83, 37.45], [-9.7, 2.68, 37.62], [-9.74, 0.83, 34.91], [-7.07, 2.68, 34.82], [-7.11, 0.83, 32.16], [-9.71, 2.68, 32.16], [-9.74, 0.81, 29.38], [-7.08, 2.7, 29.27], [-7.49, 0.54, 26.67], [-9.41, 3.09, 26.99], [-12.37, 0.83, 37.45], [-9.84, -4.73, 37.62], [-9.88, -6.58, 34.91], [-7.21, -4.73, 34.82], [-12.38, 0.83, 32.16], [-9.85, -4.73, 32.16], [-9.89, -6.56, 29.67], [-7.24, -4.72, 29.23], [-11.95, 0.85, 26.43], [-9.91, -4.75, 27.1], [-7.03, 4.53, 37.45], [-4.5, -1.02, 37.62], [-4.54, -2.87, 34.91], [-1.87, -1.02, 34.82], [-7.03, 4.53, 32.16], [-4.5, -1.02, 32.16], [-4.54, -2.87, 29.62], [-1.88, -1.02, 29.39], [-6.59, 4.74, 26.6], [-4.52, -1.11, 26.95]], "relaxed_positions_A": [[-2.4, 3.32, 7.18], [-7.38, 1.31, 7.34], [-14.14, -1.37, 7.69], [-6.32, 2.3, 8.13], [-9.92, -1.96, 8.59], [-2.76, 1.32, 7.95], [-9.19, -0.67, 7.77], [-15.4, -0.3, 7.98], [-13.26, -2.75, 8.19], [-9.17, -3.48, 8.54], [-11.65, -2.02, 8.83], [-5.15, 1.57, 9.18], [-3.09, 4.06, 9.83], [-15.26, -0.11, 9.88], [-1.77, 1.51, 10.28], [-5.79, 0.54, 10.47], [-11.57, -1.79, 10.6], [-5.3, 3.8, 10.78], [-9.77, -1.42, 10.43], [-0.94, 0.09, 10.78], [-2.27, 3.02, 10.95], [-12.53, -0.51, 11.18], [-11.68, -3.28, 11.55], [-6.19, 1.63, 11.8], [-3.35, 2.73, 12.3], [-0.57, 0.22, 12.57], [-4.97, 4.88, 12.95], [-7.27, 1.4, 13.15], [-11.4, -3.07, 13.31], [-4.1, 0.55, 13.38], [-10.55, -1.55, 13.38], [-8.84, -1.29, 13.46], [-3.78, 3.82, 13.62], [-10.63, -4.52, 13.81], [-12.94, -2.87, 14.2], [-6.41, 0.62, 14.46], [-4.38, 2.87, 14.96], [-8.54, -1.05, 15.23], [-2.94, 0.61, 15.61], [-14.92, -0.33, 15.8], [-12.64, -2.62, 15.96], [-6.68, 2.94, 16.04], [-10.92, -2.36, 16.04], [-10.08, -0.85, 16.12], [-3.52, 2.09, 16.28], [-13.73, -1.39, 16.47], [-2.3, 3.27, 16.86], [-7.43, 0.76, 17.12], [-4.61, 1.86, 17.62], [-9.74, -0.66, 17.88], [-6.23, 4.01, 18.27], [-0.62, 0.53, 18.46], [-12.66, -3.94, 18.62], [-13.27, -0.32, 18.7], [-11.81, -2.42, 18.7], [-10.1, -2.17, 18.78], [-5.04, 2.94, 18.94], [-11.89, -5.4, 19.13], [-3.51, 3.67, 19.52], [-15.6, -0.26, 19.8], [-5.6, 2.02, 20.28], [-9.79, -1.88, 20.53], [-12.14, -0.31, 20.99], [-5.52, 6.19, 21.13], [-3.18, 3.93, 21.25], [-10.75, -5.34, 21.43], [-12.18, -3.19, 21.44], [-11.27, -1.71, 21.52], [-4.71, 1.31, 21.62], [-4.31, 5.12, 21.76], [-3.41, 2.43, 22.19], [-8.57, -0.06, 22.49], [-5.85, 1.24, 22.92], [-10.72, -1.57, 23.21], [-10.17, -4.27, 23.57], [-9.55, -0.39, 23.92], [-3.18, 2.67, 23.99], [-14.6, -1.31, 23.93], [-12.84, -3.35, 24.44], [-11.05, -2.96, 24.34], [-6.31, 2.32, 24.3], [-2.47, 1.16, 24.52], [-4.72, 3.11, 24.7], [-8.38, -0.99, 25.2], [-10.31, 3.32, 7.18], [-10.16, -6.09, 7.34], [-6.23, -1.37, 7.69], [-9.1, -5.1, 8.13], [-7.14, 5.45, 8.59], [-10.67, 1.32, 7.95], [-1.28, -0.67, 7.77], [-7.49, -0.3, 7.98], [-5.35, -2.75, 8.19], [-6.39, 3.93, 8.54], [-3.74, -2.02, 8.83], [-13.06, 1.57, 9.18], [-5.88, -3.35, 9.83], [-7.35, -0.11, 9.88], [-9.68, 1.51, 10.28], [-13.71, 0.54, 10.47], [-3.66, -1.79, 10.6], [-8.08, -3.61, 10.78], [-6.99, 5.98, 10.43], [-8.85, 0.09, 10.78], [-10.19, 3.02, 10.95], [-4.62, -0.51, 11.18], [-8.9, 4.13, 11.55], [-8.97, -5.77, 11.8], [-11.26, 2.73, 12.3], [-8.48, 0.22, 12.57], [-7.75, -2.53, 12.95], [-10.05, -6.01, 13.15], [-8.62, 4.34, 13.31], [-12.01, 0.55, 13.38], [-2.64, -1.55, 13.38], [-6.05, 6.11, 13.46], [-6.56, -3.59, 13.62], [-7.85, 2.88, 13.81], [-5.03, -2.87, 14.2], [-14.32, 0.62, 14.46], [-7.16, -4.53, 14.96], [-5.76, 6.36, 15.23], [-10.85, 0.61, 15.61], [-7.0, -0.33, 15.8], [-4.73, -2.62, 15.96], [-9.46, -4.47, 16.04], [-8.14, 5.04, 16.04], [-2.17, -0.85, 16.12], [-11.43, 2.09, 16.28], [-5.82, -1.39, 16.47], [-10.21, 3.27, 16.86], [-10.21, -6.65, 17.12], [-12.52, 1.86, 17.62], [-1.83, -0.66, 17.88], [-9.01, -3.4, 18.27], [-8.53, 0.53, 18.46], [-9.88, 3.46, 18.62], [-5.36, -0.32, 18.7], [-3.9, -2.42, 18.7], [-7.31, 5.24, 18.78], [-7.82, -4.46, 18.94], [-9.11, 2.01, 19.13], [-6.29, -3.74, 19.52], [-7.65, -0.24, 19.78], [-8.42, -5.43, 20.28], [-7.06, 5.49, 20.56], [-4.26, -0.26, 21.03], [-8.27, -1.16, 21.14], [-6.02, -3.52, 21.27], [-7.89, 2.13, 21.38], [-9.46, 4.19, 21.37], [-3.45, -1.73, 21.5], [-12.73, 1.18, 21.62], [-7.1, -2.28, 21.77], [-11.47, 2.36, 22.15], [-0.83, -0.19, 22.5], [-13.81, 0.94, 22.98], [-3.25, -1.46, 23.28], [-7.47, 3.37, 23.46], [-1.94, -0.37, 23.84], [-11.13, 2.51, 23.89], [-6.18, -1.01, 23.64], [-5.22, -3.37, 24.13], [-8.61, 4.39, 24.33], [-9.1, -5.41, 24.38], [-10.51, 0.99, 24.51], [-7.45, -4.75, 24.91], [-6.19, 6.43, 25.25], [-1.87, 0.78, 37.36], [-4.47, 2.63, 37.53], [-4.51, 0.78, 34.82], [-12.54, -4.78, 34.73], [-1.88, 0.78, 32.07], [-4.48, 2.63, 32.07], [-4.46, 0.81, 29.41], [-12.48, -4.77, 29.38], [-1.8, 0.77, 26.65], [-4.72, 2.34, 26.68], [-7.22, -2.92, 37.36], [-9.82, -1.07, 37.53], [-9.86, -2.92, 34.82], [-7.19, -1.07, 34.73], [-7.22, -2.92, 32.07], [-9.83, -1.07, 32.07], [-9.81, -2.89, 29.55], [-7.14, -1.13, 29.38], [-7.2, -3.07, 26.47], [-9.92, -1.59, 26.72], [-12.49, -2.92, 37.36], [-15.09, -1.07, 37.53], [-4.44, 4.49, 34.82], [-12.47, -1.07, 34.73], [-12.5, -2.92, 32.07], [-15.1, -1.07, 32.07], [-4.42, 4.49, 29.35], [-12.45, -0.99, 29.32], [-12.7, -2.95, 26.74], [-14.72, -0.58, 27.06], [-7.15, 0.78, 37.36], [-9.75, 2.63, 37.53], [-9.79, 0.78, 34.82], [-7.12, 2.63, 34.73], [-7.15, 0.78, 32.07], [-9.76, 2.63, 32.07], [-9.76, 0.76, 29.34], [-7.1, 2.65, 29.25], [-7.42, 0.42, 26.65], [-9.3, 2.99, 26.91], [-12.42, 0.78, 37.36], [-9.89, -4.77, 37.53], [-9.93, -6.62, 34.82], [-7.26, -4.78, 34.73], [-12.43, 0.78, 32.07], [-9.9, -4.78, 32.07], [-10.02, -6.63, 29.69], [-7.32, -4.85, 29.25], [-11.93, 0.82, 26.33], [-9.91, -4.81, 27.12], [-7.07, 4.49, 37.36], [-4.55, -1.07, 37.53], [-4.58, -2.92, 34.82], [-1.92, -1.07, 34.73], [-7.08, 4.48, 32.07], [-4.55, -1.07, 32.07], [-4.63, -2.96, 29.56], [-1.95, -1.08, 29.41], [-6.66, 4.83, 26.66], [-4.52, -1.16, 26.91]], "largest_force_eV_per_A": 0.05}, "notes_on_the_results": {"warnings": ["Alone, the slab of SrAl₄O₇ has rearranged, moving an atom of O by 2.2 Å. Its bare levels are that slab's, and the work is measured against it."]}, "run_times": ["structure search with the learned potential PET-MAD and D3 (228 atoms): 970 s on 16 vCPUs (AMD EPYC).", "r²SCAN+rVV10 potentials and edges of a bulk crystal in our DFT code (24 atoms): 6 s on 16 vCPUs (AMD EPYC).", "HSE06 band edges of a bulk crystal in our DFT code (24 atoms): 15 s on 16 vCPUs (AMD EPYC).", "r²SCAN+rVV10 relaxation of a slab in our DFT code, 3 runs (60 to 228 atoms): 105 to 677 s each on 16 vCPUs (AMD EPYC).", "r²SCAN+rVV10 single point of a slab in our DFT code (228 atoms): 298 s on 60 vCPUs (Intel Xeon).", "r²SCAN+rVV10 single point of a slab in our DFT code, 2 runs (60 to 168 atoms): 135 to 273 s each on 16 vCPUs (AMD EPYC, Intel Xeon)."]}